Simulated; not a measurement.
{"material": "Cmcm Ta₃N₅(001) on R-3m RbErS₂(0001)", "family": "junctions of semiconductors and insulators", "design": {"substrate": "RbErS2", "film": "Ta3N5", "fit": 1}, "method": "One abrupt interface between two stoichiometric slabs in vacuum, at 0 K, with the film strained to the substrate. Indices are on the axes of each space group's standard setting. Each crystal was relaxed beforehand in r²SCAN+rVV10 in VASP. The learned potential PET-MAD ranked its faces and endings, and with D3 chose the arrangement, and but for magnetic metals and some other magnets set the film's thinning and inner displacements and each slab's far face, which DFT holds as they are. r²SCAN+rVV10 in our DFT code (PAW, 480 eV, dipole correction) relaxed up to 6 Å on each side of the interface, and the same atoms of each slab alone, for up to three pairs of endings. The values are those of the pair with the highest work of separation less the cost of its two cuts, which is the potential's less what the bare slabs gain in DFT. Band edges are those of the unstrained bulk crystals in HSE06, plus any spin–orbit shift from r²SCAN in VASP, lined up by the atoms' potentials in each slab's middle, and followed to the interface along any field there.", "check_against_measurements": {"summary": "The valence offsets were compared with published measurements on 103 pairs, whatever face was measured, and the conduction offsets on 40, many of them derived from measured gaps. They were 0.91 and 0.93 eV off (root mean square). Half of the valence offsets were within 0.38 eV, but 19 missed by over 1 eV, and the worst by 3.9 eV. Sorted afterwards, those with a face that is said to be made neutral by a partly filled plane, or with a warning of a field, did no better than predicting no change, and those with a gap of over 6 eV were about 1.2 eV off. The work and the dipole are unchecked. About a fifth of the library was added after this comparison: most of its magnets, ordered alloys and semimetals, every crystal of over 24 atoms, and those with Pr, Nd or a noble gas.", "properties": {"valence offset": {"bar": "missed, with a mean error in a change of 0.92 eV, against a bar of 0.35 and 1.76 for predicting no change", "least_change_taken_as_resolved": "0.95 eV"}, "conduction offset": {"bar": "missed, with a mean error in a change of 0.70 eV, against a bar of 0.35 and 1.42 for predicting no change", "least_change_taken_as_resolved": "0.95 eV"}}}, "known_limit": "Where our DFT code holds a lanthanide's 4f shell in the core, it uses pslibrary's PAW files with an added f projector. That projector was set by agreement with VASP, so a repeat in VASP isn't wholly independent. Our DFT code often warns that a k-mesh, which is shifted off Γ, lacks the crystal's symmetry. For 107 bulk crystals with that warning, the HSE06 gaps were within 0.1 eV of VASP's. Its effect on the slabs is untested.", "warnings": ["The 4f electrons of Er are held in the core, as for a trivalent atom, by pslibrary's PAW files with an added f projector that was set by agreement with VASP.", "Nothing tests how far the two crystals would react in time, or whether this interface could be grown. Other faces, endings or oxygen contents can give very different values."], "caution": "Some of these results are doubtful; see the notes after them.", "substrate": {"formula": "RbErS2", "space_group": "R-3m", "lattice_lengths_A": [3.999, 3.999, 22.825], "face": "(0001)", "cells_in_the_ending": 2, "outer_planes_before_relaxing": "Rb, S₂ at 2.3 Å", "on_the_relaxed_bare_face": "each element's outermost atom lies at a depth of 0.0 Å for Rb, 2.0 Å for S and 3.5 Å for Er", "hse06_gap_eV": 3.16, "r2scan_rvv10_gap_without_spin_orbit_coupling_eV": 2.63, "spin_orbit_coupling_included": true, "bare_ionisation_energy_eV": 2.02, "bare_electron_affinity_eV": -1.14}, "film": {"formula": "Ta3N5", "space_group": "Cmcm", "lattice_lengths_A": [3.874, 10.24, 10.272], "face": "(001)", "cells_in_the_ending": 1, "outer_planes_before_relaxing": "TaN, N at 0.6 Å, TaN at 2.0 Å", "on_the_relaxed_bare_face": "each element's outermost atom lies at a depth of 0.0 Å for N and 0.2 Å for Ta", "note": "The lattice lengths are the unstrained crystal's, and the bare levels the strained film's.", "hse06_gap_eV": 2.24, "r2scan_rvv10_gap_without_spin_orbit_coupling_eV": 1.58, "spin_orbit_coupling_included": true, "bare_ionisation_energy_eV": 5.29, "bare_electron_affinity_eV": 3.06}, "fit": "4 cells of Ta₃N₅(001) on 6 of RbErS₂(0001), with [100] along [11-20], in 83.1 Å² and 232 atoms; the film is strained by +3.2% and +1.5% in the plane and −1.5% along its normal", "values": {"valence_offset_eV": -1.93, "conduction_offset_eV": -2.86, "work_of_separation_J_per_m2": 0.25, "shortest_distance_across_A": 2.94, "interface_dipole_eV": 1.34, "alignment": "staggered (type II), with the lower conduction edge in Ta₃N₅ and the higher valence edge in RbErS₂"}, "standard_errors": {"valence_offset_eV": 0.2, "conduction_offset_eV": 0.2, "interface_dipole_eV": 0.2}, "definitions": {"valence_offset_eV": "The film's valence edge less the substrate's.", "conduction_offset_eV": "The film's conduction edge less the substrate's.", "work_of_separation_J_per_m2": "The energy to part the interface into two relaxed slabs, with the film still strained.", "shortest_distance_across_A": "The shortest distance between an atom of the substrate and one of the film.", "interface_dipole_eV": "How far joining raises the film's levels against the substrate's, from where a common vacuum level puts them.", "standard_errors": "Rough allowances for tied endings, a field in a slab, charge in r²SCAN's bands or a semimetal's gap on the k-mesh. They aren't statistical, and leave out the method's own error."}, "search": ["the learned potential PET-MAD, with D3's dispersion, relaxed 32 placings, and has a work of separation of 0.29 J/m² for this one", "RbErS₂(0001) is made neutral by a partly filled outer plane, and ends, before relaxing and in 2 cells of its face, in Rb, S₂ at 2.3 Å", "Ta₃N₅ ends, before relaxing and in one cell of its face, in TaN, N at 0.6 Å, TaN at 2.0 Å", "the potential has no spin, and was given Y in place of Er"], "other_endings": [], "bonding": "shortest distance across 2.94 Å (N–Rb, the film's atom first); contacts within 1.17 times their covalent radii and 0.7 Å of both atoms' shortest: N–Rb 1.2 per nm² at 2.94 Å, Ta–Rb 4.8 per nm² at 3.10–4.18 Å", "structure": {"cell_A": [[-2.0, 3.463, 0.0], [-17.997, -10.39, 0.0], [0.0, 0.0, 64.0]], "symbols": "Rb S S Er Er S S Rb Rb S S Er Er S S Rb Rb S S Er Er S S Rb Rb S S Er Er S S Rb Rb S S Er Er S S Rb Rb S S Er Er S S Rb Rb S S Er Er S S Rb Rb S S Er Er S S Rb Rb S S Er Er S S Rb Ta N N Ta N N N Ta Ta N N Ta N N N Ta Ta N N Ta N N N Ta Ta N N Ta N N N Ta Ta N N Ta N N N Ta Ta N N Ta N N N Ta Ta N N Ta N N N Ta Ta N N Ta N N N Ta Ta N N Ta N N N Ta Ta N N Ta N N N Ta Ta N N Ta N N N Ta Ta N N Ta N N N Ta Ta N N Ta N N N Ta Ta N N Ta N N N Ta Ta N N Ta N N N Ta Ta N N Ta N N N Ta Ta N N Ta N N N Ta Ta N N Ta N N N Ta Ta N N Ta N N N Ta Ta N N Ta N N N Ta", "substrate_atoms": 72, "positions_from_the_learned_potential_A": [[-4.02, -0.01, 7.52], [-6.0, -1.15, 9.61], [-2.01, -1.16, 9.59], [-1.99, 1.16, 11.06], [-4.02, -2.32, 11.1], [-3.99, 0.01, 12.58], [-6.01, -3.47, 12.58], [-4.0, 2.31, 14.9], [-6.0, -1.15, 14.9], [-6.0, 1.15, 17.25], [-2.0, 1.15, 17.25], [-2.0, 3.46, 18.71], [-4.0, -0.0, 18.71], [-4.0, 2.31, 20.17], [-6.0, -1.15, 20.17], [-2.0, 1.15, 22.51], [-6.0, 1.15, 22.51], [-4.0, 0.01, 24.76], [-0.04, -0.02, 24.7], [-5.99, -1.15, 26.29], [-2.0, -1.15, 26.32], [-2.01, 1.15, 27.76], [-4.0, -2.3, 27.78], [-4.09, -0.04, 29.99], [-10.02, -3.48, 7.52], [-12.0, -4.62, 9.61], [-8.01, -4.62, 9.59], [-7.99, -2.3, 11.06], [-10.02, -5.78, 11.1], [-9.99, -3.46, 12.58], [-12.01, -6.93, 12.58], [-10.0, -1.15, 14.9], [-12.0, -4.62, 14.9], [-12.0, -2.31, 17.25], [-8.0, -2.31, 17.25], [-8.0, -0.0, 18.71], [-10.0, -3.46, 18.71], [-10.0, -1.15, 20.17], [-12.0, -4.62, 20.17], [-8.0, -2.31, 22.51], [-12.0, -2.31, 22.51], [-10.04, -3.48, 24.83], [-5.99, -3.45, 24.75], [-12.02, -4.62, 26.49], [-7.98, -4.6, 26.3], [-7.94, -2.27, 27.7], [-9.95, -5.72, 27.95], [-9.64, -3.21, 29.98], [-16.02, -6.94, 7.52], [-18.0, -8.08, 9.61], [-14.0, -8.08, 9.59], [-13.99, -5.77, 11.06], [-16.02, -9.25, 11.1], [-15.99, -6.92, 12.58], [-0.01, -0.01, 12.58], [-16.0, -4.62, 14.9], [-18.0, -8.08, 14.9], [-18.0, -5.77, 17.25], [-14.0, -5.77, 17.25], [-14.0, -3.46, 18.71], [-16.0, -6.93, 18.71], [-16.0, -4.62, 20.17], [-18.0, -8.08, 20.17], [-14.0, -5.77, 22.51], [-18.0, -5.77, 22.51], [-16.01, -6.93, 24.71], [-11.94, -6.88, 24.85], [-18.06, -8.12, 26.21], [-13.99, -8.07, 26.24], [-14.08, -5.81, 27.76], [-16.05, -9.26, 27.61], [-16.3, -7.1, 29.68], [-6.89, -1.58, 56.25], [-5.43, -3.05, 56.48], [-2.92, -1.59, 55.81], [-4.34, -2.42, 54.74], [-5.92, -1.03, 54.62], [-3.04, -1.72, 53.25], [-5.42, -3.04, 52.86], [-6.94, -1.63, 52.68], [-3.85, -2.14, 51.46], [-5.36, -0.71, 51.33], [-7.74, -2.04, 50.87], [-6.35, -1.3, 49.55], [-4.81, -2.7, 49.55], [-7.74, -2.06, 48.23], [-5.36, -0.71, 47.76], [-3.85, -2.15, 47.64], [-6.96, -1.62, 46.4], [-5.44, -3.06, 46.28], [-3.06, -1.71, 45.81], [-4.46, -2.46, 44.49], [-5.99, -1.07, 44.49], [-3.06, -1.72, 43.17], [-5.44, -3.06, 42.7], [-6.95, -1.63, 42.58], [-3.85, -2.14, 41.34], [-5.36, -0.71, 41.22], [-7.74, -2.04, 40.76], [-6.35, -1.3, 39.43], [-4.81, -2.7, 39.43], [-7.74, -2.06, 38.11], [-5.36, -0.71, 37.65], [-3.85, -2.15, 37.52], [-6.94, -1.62, 36.31], [-5.41, -3.04, 36.1], [-3.04, -1.7, 35.7], [-4.32, -2.42, 34.23], [-5.92, -1.03, 34.33], [-2.92, -1.6, 33.08], [-5.42, -3.06, 32.47], [-6.89, -1.59, 32.72], [-15.88, -6.77, 56.25], [-14.42, -8.24, 56.48], [-11.92, -6.78, 55.81], [-13.34, -7.62, 54.74], [-14.92, -6.22, 54.62], [-12.04, -6.91, 53.25], [-14.41, -8.24, 52.86], [-15.94, -6.83, 52.68], [-12.85, -7.33, 51.46], [-14.35, -5.9, 51.33], [-16.74, -7.24, 50.87], [-15.35, -6.5, 49.55], [-13.81, -7.9, 49.55], [-16.74, -7.25, 48.23], [-14.36, -5.9, 47.76], [-12.85, -7.35, 47.64], [-15.96, -6.81, 46.4], [-14.44, -8.25, 46.28], [-12.06, -6.91, 45.81], [-13.46, -7.66, 44.49], [-14.99, -6.26, 44.49], [-12.06, -6.91, 43.17], [-14.44, -8.25, 42.7], [-15.95, -6.82, 42.58], [-12.85, -7.33, 41.34], [-14.35, -5.9, 41.22], [-16.74, -7.24, 40.76], [-15.35, -6.5, 39.43], [-13.81, -7.9, 39.43], [-16.74, -7.25, 38.11], [-14.36, -5.9, 37.65], [-12.85, -7.35, 37.52], [-15.94, -6.82, 36.33], [-14.41, -8.24, 36.14], [-12.03, -6.9, 35.73], [-13.33, -7.62, 34.3], [-14.91, -6.22, 34.42], [-11.94, -6.8, 33.17], [-14.44, -8.26, 32.55], [-15.85, -6.76, 32.81], [-10.38, -5.91, 56.25], [-10.92, -3.91, 56.48], [-8.42, -2.45, 55.81], [-9.84, -3.29, 54.74], [-9.42, -5.36, 54.62], [-8.54, -2.58, 53.25], [-10.91, -3.91, 52.86], [-10.44, -5.96, 52.68], [-9.35, -3.01, 51.46], [-8.86, -5.03, 51.33], [-11.24, -6.37, 50.87], [-9.85, -5.63, 49.55], [-10.31, -3.57, 49.55], [-11.24, -6.39, 48.23], [-8.86, -5.04, 47.76], [-9.35, -3.02, 47.64], [-10.46, -5.95, 46.4], [-10.94, -3.92, 46.28], [-8.56, -2.58, 45.81], [-9.96, -3.33, 44.49], [-9.49, -5.4, 44.49], [-8.56, -2.58, 43.17], [-10.94, -3.92, 42.7], [-10.45, -5.96, 42.58], [-9.35, -3.01, 41.34], [-8.86, -5.03, 41.22], [-11.24, -6.37, 40.76], [-9.85, -5.63, 39.43], [-10.31, -3.57, 39.43], [-11.24, -6.39, 38.11], [-8.86, -5.04, 37.65], [-9.35, -3.02, 37.52], [-10.43, -5.95, 36.32], [-10.91, -3.91, 36.11], [-8.55, -2.56, 35.71], [-9.84, -3.3, 34.25], [-9.44, -5.37, 34.34], [-8.44, -2.48, 33.1], [-10.96, -3.94, 32.49], [-10.42, -5.94, 32.72], [-1.39, -0.71, 56.25], [-1.93, 1.28, 56.48], [-17.42, -7.65, 55.81], [-18.84, -8.48, 54.74], [-0.42, -0.16, 54.62], [-17.54, -7.78, 53.25], [-1.92, 1.29, 52.86], [-1.44, -0.77, 52.68], [-18.35, -8.2, 51.46], [-17.85, -10.23, 51.33], [-2.25, -1.18, 50.87], [-0.85, -0.43, 49.55], [-1.32, 1.63, 49.55], [-2.24, -1.19, 48.23], [-17.86, -10.23, 47.76], [-18.34, -8.21, 47.64], [-1.46, -0.75, 46.4], [-1.94, 1.27, 46.28], [-17.56, -7.77, 45.81], [-18.96, -8.52, 44.49], [-0.49, -0.2, 44.49], [-17.56, -7.78, 43.17], [-1.94, 1.27, 42.7], [-1.45, -0.76, 42.58], [-18.35, -8.2, 41.34], [-17.85, -10.23, 41.22], [-2.25, -1.18, 40.76], [-0.85, -0.43, 39.43], [-1.32, 1.63, 39.43], [-2.24, -1.19, 38.11], [-17.86, -10.23, 37.65], [-18.34, -8.21, 37.52], [-1.44, -0.76, 36.32], [-1.91, 1.28, 36.12], [-17.54, -7.77, 35.73], [-18.82, -8.48, 34.26], [-0.41, -0.16, 34.37], [-17.41, -7.65, 33.16], [-1.91, 1.27, 32.49], [-1.35, -0.7, 32.74]], "relaxed_positions_A": [[-4.02, -0.01, 7.52], [-6.0, -1.15, 9.61], [-2.01, -1.16, 9.59], [-1.99, 1.16, 11.06], [-4.02, -2.32, 11.1], [-3.99, 0.01, 12.58], [-6.01, -3.47, 12.58], [-4.0, 2.31, 14.9], [-6.0, -1.15, 14.9], [-6.0, 1.15, 17.25], [-2.0, 1.15, 17.25], [-2.0, 3.46, 18.71], [-4.0, 0.0, 18.71], [-4.0, 2.31, 20.17], [-6.0, -1.15, 20.17], [-2.0, 1.15, 22.51], [-6.0, 1.15, 22.51], [-3.98, 0.01, 24.85], [-0.03, -0.02, 24.8], [-5.97, -1.13, 26.32], [-1.99, -1.15, 26.34], [-2.0, 1.16, 27.79], [-3.99, -2.3, 27.78], [-4.1, -0.04, 29.95], [-10.02, -3.48, 7.52], [-12.0, -4.62, 9.61], [-8.01, -4.62, 9.59], [-7.99, -2.3, 11.06], [-10.02, -5.78, 11.1], [-9.99, -3.46, 12.58], [-12.01, -6.93, 12.58], [-10.0, -1.15, 14.9], [-12.0, -4.62, 14.9], [-12.0, -2.31, 17.25], [-8.0, -2.31, 17.25], [-8.0, 0.0, 18.71], [-10.0, -3.46, 18.71], [-10.0, -1.15, 20.17], [-12.0, -4.62, 20.17], [-8.0, -2.31, 22.51], [-12.0, -2.31, 22.51], [-10.0, -3.46, 24.94], [-5.99, -3.45, 24.86], [-12.0, -4.61, 26.46], [-7.95, -4.58, 26.36], [-7.9, -2.25, 27.79], [-9.95, -5.74, 27.93], [-9.7, -3.28, 29.94], [-16.02, -6.94, 7.52], [-18.0, -8.08, 9.61], [-14.0, -8.08, 9.59], [-13.99, -5.77, 11.06], [-16.02, -9.25, 11.1], [-15.99, -6.92, 12.58], [-0.01, -0.01, 12.58], [-16.0, -4.62, 14.9], [-18.0, -8.08, 14.9], [-18.0, -5.77, 17.25], [-14.0, -5.77, 17.25], [-14.0, -3.46, 18.71], [-16.0, -6.93, 18.71], [-16.0, -4.62, 20.17], [-18.0, -8.08, 20.17], [-14.0, -5.77, 22.51], [-18.0, -5.77, 22.51], [-16.0, -6.93, 24.81], [-11.93, -6.88, 24.92], [-18.05, -8.11, 26.25], [-13.97, -8.06, 26.27], [-14.05, -5.8, 27.77], [-16.03, -9.26, 27.64], [-16.19, -7.06, 29.65], [-6.9, -1.59, 56.19], [-5.44, -3.06, 56.42], [-2.93, -1.6, 55.76], [-4.35, -2.43, 54.68], [-5.94, -1.04, 54.57], [-3.05, -1.73, 53.2], [-5.43, -3.05, 52.8], [-6.96, -1.64, 52.62], [-3.86, -2.15, 51.4], [-5.37, -0.72, 51.28], [-7.76, -2.05, 50.82], [-6.36, -1.31, 49.49], [-4.83, -2.71, 49.49], [-7.75, -2.07, 48.17], [-5.37, -0.72, 47.71], [-3.86, -2.16, 47.58], [-6.97, -1.63, 46.35], [-5.45, -3.07, 46.22], [-3.08, -1.72, 45.76], [-4.47, -2.47, 44.43], [-6.0, -1.08, 44.43], [-3.08, -1.73, 43.11], [-5.46, -3.07, 42.65], [-6.97, -1.64, 42.52], [-3.86, -2.15, 41.28], [-5.37, -0.72, 41.16], [-7.76, -2.05, 40.7], [-6.36, -1.31, 39.38], [-4.83, -2.71, 39.38], [-7.75, -2.07, 38.05], [-5.37, -0.72, 37.59], [-3.86, -2.16, 37.46], [-6.94, -1.62, 36.26], [-5.43, -3.06, 36.06], [-3.07, -1.7, 35.65], [-4.32, -2.42, 34.18], [-5.95, -1.05, 34.27], [-2.93, -1.62, 33.01], [-5.44, -3.06, 32.45], [-6.91, -1.6, 32.63], [-15.9, -6.78, 56.19], [-14.44, -8.25, 56.42], [-11.93, -6.79, 55.76], [-13.35, -7.63, 54.68], [-14.93, -6.23, 54.57], [-12.05, -6.92, 53.2], [-14.43, -8.25, 52.8], [-15.95, -6.84, 52.62], [-12.86, -7.34, 51.4], [-14.37, -5.91, 51.28], [-16.76, -7.25, 50.82], [-15.36, -6.51, 49.49], [-13.83, -7.91, 49.49], [-16.75, -7.26, 48.17], [-14.37, -5.91, 47.71], [-12.86, -7.36, 47.58], [-15.97, -6.82, 46.35], [-14.45, -8.26, 46.22], [-12.08, -6.92, 45.76], [-13.47, -7.67, 44.43], [-15.0, -6.27, 44.43], [-12.07, -6.92, 43.11], [-14.45, -8.26, 42.65], [-15.96, -6.83, 42.52], [-12.86, -7.34, 41.28], [-14.37, -5.91, 41.16], [-16.76, -7.25, 40.7], [-15.36, -6.51, 39.38], [-13.83, -7.91, 39.38], [-16.75, -7.26, 38.05], [-14.37, -5.91, 37.59], [-12.86, -7.36, 37.46], [-15.94, -6.81, 36.28], [-14.44, -8.26, 36.1], [-12.06, -6.9, 35.68], [-13.33, -7.62, 34.25], [-14.93, -6.23, 34.35], [-11.97, -6.83, 33.09], [-14.45, -8.26, 32.52], [-15.88, -6.78, 32.73], [-10.4, -5.92, 56.19], [-10.94, -3.92, 56.42], [-8.43, -2.46, 55.76], [-9.85, -3.3, 54.68], [-9.43, -5.37, 54.57], [-8.55, -2.59, 53.2], [-10.93, -3.92, 52.8], [-10.45, -5.97, 52.62], [-9.36, -3.02, 51.4], [-8.87, -5.05, 51.28], [-11.26, -6.38, 50.82], [-9.86, -5.64, 49.49], [-10.33, -3.58, 49.49], [-11.25, -6.4, 48.17], [-8.87, -5.05, 47.71], [-9.36, -3.03, 47.58], [-10.47, -5.96, 46.35], [-10.95, -3.93, 46.22], [-8.58, -2.59, 45.76], [-9.97, -3.34, 44.43], [-9.5, -5.41, 44.43], [-8.57, -2.59, 43.11], [-10.96, -3.94, 42.65], [-10.47, -5.97, 42.52], [-9.36, -3.02, 41.28], [-8.87, -5.05, 41.16], [-11.26, -6.38, 40.7], [-9.86, -5.64, 39.38], [-10.33, -3.58, 39.38], [-11.25, -6.4, 38.05], [-8.87, -5.05, 37.59], [-9.36, -3.03, 37.46], [-10.43, -5.94, 36.27], [-10.93, -3.92, 36.07], [-8.56, -2.57, 35.66], [-9.84, -3.3, 34.2], [-9.46, -5.39, 34.29], [-8.46, -2.5, 33.02], [-10.97, -3.95, 32.5], [-10.44, -5.95, 32.66], [-1.4, -0.72, 56.19], [-1.94, 1.27, 56.42], [-17.43, -7.66, 55.76], [-18.85, -8.49, 54.68], [-0.44, -0.17, 54.57], [-17.55, -7.79, 53.2], [-1.93, 1.28, 52.8], [-1.46, -0.78, 52.62], [-18.36, -8.21, 51.4], [-17.87, -10.24, 51.28], [-2.26, -1.19, 50.82], [-0.86, -0.44, 49.49], [-1.33, 1.62, 49.49], [-2.25, -1.2, 48.17], [-17.87, -10.24, 47.71], [-18.36, -8.22, 47.58], [-1.47, -0.76, 46.35], [-1.95, 1.26, 46.22], [-17.57, -7.78, 45.76], [-18.97, -8.53, 44.43], [-0.5, -0.21, 44.43], [-17.57, -7.79, 43.11], [-1.96, 1.26, 42.65], [-1.47, -0.77, 42.52], [-18.36, -8.21, 41.28], [-17.87, -10.24, 41.16], [-2.26, -1.19, 40.7], [-0.86, -0.44, 39.38], [-1.33, 1.62, 39.38], [-2.25, -1.2, 38.05], [-17.87, -10.24, 37.59], [-18.36, -8.22, 37.46], [-1.45, -0.75, 36.27], [-1.93, 1.27, 36.08], [-17.56, -7.77, 35.67], [-18.82, -8.48, 34.22], [-0.44, -0.18, 34.31], [-17.44, -7.68, 33.07], [-1.93, 1.27, 32.48], [-1.36, -0.71, 32.66]], "largest_force_eV_per_A": 0.048}, "notes_on_the_results": {"warnings": ["Alone, the slab of RbErS₂ has states deep in its gap, as a face that isn't fully reconstructed does. Its bare levels, the dipole and the work may therefore be far from a real surface's, and so may the line-up where the crystals hardly bond.", "The slab of Ta₃N₅ carries a field, by which its levels are put 0.20 eV lower at the interface than in its middle. The values are less sure for that.", "In r²SCAN's narrower gaps the two crystals' bands overlap, so charge that passes between them may make the offsets too small."]}, "run_times": ["structure search with the learned potential PET-MAD and D3 (232 atoms): 483 s on 16 vCPUs (AMD EPYC).", "r²SCAN+rVV10 potentials and edges of a bulk crystal in our DFT code, 2 runs (4 to 16 atoms): 6 to 11 s each on 16 vCPUs (AMD EPYC, Intel Xeon).", "HSE06 band edges of a bulk crystal in our DFT code (4 atoms): 19 s on 16 vCPUs (AMD EPYC).", "HSE06 band edges of a bulk crystal in our DFT code (16 atoms): 13 s on 16 vCPUs (AMD EPYC).", "r²SCAN+rVV10 relaxation of a slab in our DFT code, 3 runs (72 to 232 atoms): 206 to 1,253 s each on 16 vCPUs (Intel Xeon).", "r²SCAN+rVV10 single point of a slab in our DFT code (232 atoms): 229 s on 60 vCPUs (Intel Xeon).", "r²SCAN+rVV10 single point of a slab in our DFT code, 2 runs (72 to 160 atoms): 89 to 194 s each on 16 vCPUs (AMD EPYC, Intel Xeon)."]}